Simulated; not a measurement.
{"film": "amorphous In–Ga oxide (In:Ga = 1:5)", "defect": "one added F", "series": "Added F atoms in amorphous In–Ga oxide (In:Ga = 1:5), from site to site", "method": "Plane-wave PAW DFT in our DFT code, at the one k-point (¼, ¼, ¼) and at the film's own fixed lattice. r²SCAN found the structures, with the middle of a smooth cutoff at 330 eV in the searches and then at 540 eV. HSE06, DD-PBE0 and HISS are single points at those structures, at 510 eV. DD-PBE0 has 1/ε∞ = 0.298 of exact exchange, by the film's calculated ε∞, and HISS is a double range-separated hybrid. An even number of electrons was relaxed without spin, and then tested for a lower magnetic state in r²SCAN, but not in the hybrids. \"HSE06, relaxed\" is no single point, but has each structure converged again in HSE06. At each charge DFT relaxed starting structures about the site. Where a first round of those gave a form of the wanted sort, with an even number of electrons, a learned potential proposed more. The lowest form of that sort was taken, which needn't be the lowest in the cell. Where hops were searched, it then settled, step by step, into any lower minimum that it reaches with its charge kept, either over less than 0.2 eV or, if that minimum is no hop away, by a way no higher than its lowest hop. The film wasn't annealed about it. Only the ion F⁻ was searched, between the film's atoms or in the place of an O that it pushes out. The first starts lay within about 3.5 Å of the chosen O, and were followed wherever they relaxed to. A hop moves the defect by over 1.5 Å, or changes which anions are bonded to each other. It keeps its charge all the way, and in r²SCAN has a barrier back of at least 0.15 eV. Ways on which the charge leaves for a band weren't aimed at, and don't count. A move of under 2.5 Å counts only if the ion both loses a metal and gains one. Changing places with an O was hardly searched. A hop may only cross the void that it's in, and leaving that can take several times as much, so the lowest doesn't show how mobile it is. A hop's barrier is r²SCAN's highest saddle over the start, with no zero-point energy or correction for images. Where it has several, those within 0.1 eV of that one were tested too, and some lower ones, as where its prefactor is large. Its rate adds the waiting time over any of them that lengthens the wait by a quarter or more in some method. An untested one may still be the slowest. A rate is along that one way, and counts no time in any minimum but the start. A hop's end may fall further. A single hop may be undone, so these aren't the activation energies of diffusion. Climbing-image nudged elastic bands (NEBs) ran towards the likeliest neighbouring minima. A saddle was sought at each hump, and any that converged was relaxed down both sides, until saddles, or NEBs with no hump, joined the two ends, or a few rounds had run. The lowest hops found are given, with each sort of end in turn. Rates are from harmonic transition-state theory with quantum modes and no thermal expansion, times Skodje and Truhlar's tunnelling factor for a parabolic barrier. A prefactor is one saddle's rate divided by exp(−barrier/kT), so it includes the zero-point energy, which the barrier leaves out. Every method's rate has r²SCAN's prefactor, in which any other mode within 15 cm⁻¹ of zero counts as 15. The modes are the whole cell's, at the lower cutoff. Structures and charges are r²SCAN's. A way that was still unjoined after a few rounds of NEBs was dropped, unless those put it under every joined hop, in which case more were run. In, Ga and Zn count as bonded to O, F or N within 2.65, 2.35 and 2.5 Å, and to Cl within 0.35 more. Two anions are bonded within 2.1 Å, or 2.3 with Cl. A metal's count of O leaves out an added O₂. Its bond to O is broken or made if it passes that length by 0.15 Å on both sides.", "film's_making": "The film is modelled by 8 cubic, periodic and stoichiometric cells of 180 atoms, with no surface and no hydrogen of their own. A learned potential cooled each from a melt, at 10 K/ps from 1,900 to 700 K, at no pressure. r²SCAN relaxed the cells to zero pressure, though a cube keeps a shear stress of about 1 GPa, and aged them: it put a vacancy (neutral, and +2) or a proton at each O, or a hydride beside each metal atom, relaxed, undid that and relaxed again, and kept any form that was over 0.04 eV lower with no O–O or metal–metal bond. A wider search can still find lower ones. A sputtered or ALD film isn't made so, and its structure may differ.", "known_errors": "At 14 sites of seven such defects in two compositions, r²SCAN's search was repeated with about twice the starts and paths. Two, of F and Cl in an O's place, found lower starts and hadn't ended. Of the others' 14 lowest barriers, eight stayed within 0.05 eV, and six fell, by 3 to 23%, so a lower hop is often missed. Converged again in cells four times as large, in r²SCAN at the lower cutoff, 13 barriers moved by 0.06 eV (root mean square; 4% of their mean), and one of them by about 20%. Another, which moves 26 atoms, didn't converge there. At the same structures, 94 r²SCAN barriers, none of them O₂'s, differed in VASP by 0.05 eV (root mean square; 4% of their mean), and the oxide ion's by 9%. Against the RPA at the same structures, 131 barriers of F, Cl, N₂ and the oxide ion differed by 8% in r²SCAN, 4% in HSE06, 5% in DD-PBE0 and 14% in HISS (root mean squares, over their mean of 1.3 eV). These defects' prefactors weren't tested, and nor was the harmonic approximation.", "lab_check": "We know of no measured barrier or rate that is surely this defect's, so these values are unchecked.", "cell": {"atoms": "In12 Ga60 O108", "side_Å": 12.96, "film's_density_g/cm³": 5.5}, "site": "cell 5, site 119, an O that was chosen at random, apart from its cell's others", "charges": [{"charge": "−1", "start": {"it_is": "a fluoride ion", "its_anions": [{"atom": "F", "its_metals_(and_how_many_O_each_has)": "Ga at 1.87 Å (4 O), Ga at 2.16 Å (4 O)", "Bader_charge_e": -0.8}]}, "search": "21 relaxations at neighbouring places, 23 NEBs and 23 saddles, some of which may be the same", "hops": [{"hop": "F moves to another place", "its_move_Å": 2.17, "its_metals": {"kept": "Ga", "lost": "Ga", "gained": "Ga"}, "saddles_on_the_way": 1, "film's_change": {"furthest_move": "F by 2.17 Å", "move_over_0.5_Å": "1 F, 1 Ga and 2 O", "bonds_broken": "5 Ga–O", "bonds_made": "4 Ga–O"}, "saddle": {"its_unstable_mode_moves_most": "Ga", "its_anions": [{"atom": "F", "its_metals_(and_how_many_O_each_has)": "Ga at 1.92 Å (4 O), Ga at 2.15 Å (4 O)", "Bader_charge_e": -0.8}], "moving_O's_metals": "Ga at 1.88 Å (4 O), Ga at 1.88 Å (4 O), Ga at 2.24 Å (6 O)", "atoms_within_3.5_Å_of_the_moving_O_xyz": "O 0.00 0.00 0.00; Ga -0.77 -1.70 -0.21; Ga 1.73 -0.13 -0.73; Ga -0.20 1.07 1.96; Ga -1.67 1.81 -0.91; O 1.17 2.19 1.26; O -1.62 -0.07 2.36; O 0.33 -2.73 0.90; O 1.63 -1.59 -1.86; O -0.15 2.73 -1.23; O 0.99 -0.22 2.85; O -2.93 0.70 -0.37; O -0.95 -2.05 -2.03; O -1.41 2.52 1.05; O 3.03 -0.02 0.58; O -0.22 0.50 -3.08; O -2.42 -1.95 0.55; O 2.22 1.13 -1.98; Ga -3.09 -0.29 1.20; Ga 1.25 -2.00 2.44; Ga 0.33 -1.26 -3.19", "imaginary_wavenumber_cm⁻¹": 36}, "end": {"it_is": "a fluoride ion", "its_anions": [{"atom": "F", "its_metals_(and_how_many_O_each_has)": "Ga at 1.94 Å (4 O), Ga at 2.13 Å (4 O)", "Bader_charge_e": -0.8}]}, "end_over_the_start_eV": {"r²SCAN": 0.41, "HSE06": 0.48, "DD-PBE0": 0.53, "HISS": 0.6}, "barrier_eV": {"r²SCAN": 0.65, "HSE06": 0.8, "DD-PBE0": 0.88, "HISS": 1.02}, "barrier's_range_across_methods": {"eV": 0.37, "percent_of_their_mean": 44}, "zero-point_change_eV": -0.08, "rates": {"100 °C": {"prefactor_THz": 440.0, "log10_of_the_rate_per_second": {"r²SCAN": 5.8, "HSE06": 3.9, "DD-PBE0": 2.8, "HISS": 0.9}, "range_in_decades": 5.0}, "250 °C": {"prefactor_THz": 320.0, "log10_of_the_rate_per_second": {"r²SCAN": 8.2, "HSE06": 6.8, "DD-PBE0": 6.0, "HISS": 4.7}, "range_in_decades": 3.5}, "400 °C": {"prefactor_THz": 280.0, "log10_of_the_rate_per_second": {"r²SCAN": 9.6, "HSE06": 8.5, "DD-PBE0": 7.9, "HISS": 6.8}, "range_in_decades": 2.7}}, "notes": ["At the saddle, a run in relaxed HSE06 failed.", "At the end, relaxing in HSE06 led to another structure, with a move of 2.1 Å, so that has no value."]}, {"hop": "F moves to another place", "its_move_Å": 2.88, "its_metals": {"kept": "Ga", "lost": "Ga", "gained": "In"}, "saddles_on_the_way": 2, "film's_change": {"furthest_move": "F by 2.88 Å", "move_over_0.5_Å": "1 F, 1 O and 1 Ga", "bonds_made": "1 Ga–O"}, "saddle": {"its_unstable_mode_moves_most": "F", "its_anions": [{"atom": "F", "its_metals_(and_how_many_O_each_has)": "Ga at 2.03 Å (4 O), Ga at 2.31 Å (4 O), In at 2.32 Å (5 O)", "Bader_charge_e": -0.81}], "atoms_within_3.5_Å_of_the_moving_F_xyz": "F 0.00 0.00 0.00; Ga -1.55 -0.85 -1.00; Ga 2.29 -0.13 0.25; In -0.36 -0.65 2.20; O -1.64 -1.61 0.70; O 1.76 1.71 0.34; O -0.72 0.12 -2.40; O 1.65 -0.85 1.78; O 1.94 0.74 -2.10; O -2.74 0.66 -1.08; Ga -1.48 1.81 -1.99; Ga 0.87 -0.60 -2.97; O -0.14 1.41 2.83; Ga 1.01 2.39 1.86; O 2.65 -1.64 -0.82; Ga 1.71 2.47 -1.37", "imaginary_wavenumber_cm⁻¹": 92}, "end": {"it_is": "a fluoride ion", "its_anions": [{"atom": "F", "its_metals_(and_how_many_O_each_has)": "Ga at 2.10 Å (4 O), In at 2.18 Å (5 O)", "Bader_charge_e": -0.8}]}, "end_over_the_start_eV": {"r²SCAN": 0.09, "HSE06": 0.11, "DD-PBE0": 0.12, "HISS": 0.12}, "barrier_eV": {"r²SCAN": 0.75, "HSE06": 0.77, "DD-PBE0": 0.76, "HISS": 0.74}, "barrier's_range_across_methods": {"eV": 0.03, "percent_of_their_mean": 3}, "zero-point_change_eV": 0.02, "rates": {"100 °C": {"prefactor_THz": 3.7, "log10_of_the_rate_per_second": {"r²SCAN": 2.4, "HSE06": 2.2, "DD-PBE0": 2.3, "HISS": 2.5}, "range_in_decades": 0.4}, "250 °C": {"prefactor_THz": 4.1, "log10_of_the_rate_per_second": {"r²SCAN": 5.4, "HSE06": 5.2, "DD-PBE0": 5.3, "HISS": 5.4}, "range_in_decades": 0.3}, "400 °C": {"prefactor_THz": 4.3, "log10_of_the_rate_per_second": {"r²SCAN": 7.0, "HSE06": 6.9, "DD-PBE0": 7.0, "HISS": 7.1}, "range_in_decades": 0.2}}}], "barriers_of_the_other_hops_that_were_found,_in_r²SCAN_at_the_lower_cutoff_eV": [0.89, 1.42, 1.49, 1.98, 2.4], "notes": ["At the start, relaxing in HSE06 led to another structure, with a move of 0.7 Å, so that has no value."]}], "note_on_the_runs": "A run of rough relaxations has up to four, with the time of all and the steps of the longest.", "run_times": ["rough r²SCAN relaxations of a search, in our DFT code, 6 runs (181 atoms): 209 to 1,999 s each on 4 vCPUs (Intel Xeon).", "rough r²SCAN bands, with their saddles and descents, in our DFT code, 23 runs (181 atoms): 296 to 6,473 s each on 4 vCPUs (AMD EPYC, Intel Xeon).", "r²SCAN saddle search and single point, in our DFT code, 2 runs (181 atoms): 212 to 583 s each on 8 vCPUs (AMD EPYC, Intel Xeon).", "single points in HSE06, DD-PBE0, HISS, with the search for lower states, in our DFT code, 4 runs (181 atoms): 39 to 52 s each on one H100.", "r²SCAN relaxation and single point, in our DFT code, 2 runs (181 atoms): 165 to 470 s each on 8 vCPUs (AMD EPYC, Intel Xeon).", "HSE06 relaxation and single point, in our DFT code, 2 runs (181 atoms): 23 to 25 s each on one H100.", "the whole cell's rough r²SCAN force constants, by finite differences, in our DFT code, 3 runs (181 atoms): 242 to 277 s each on one H100.", "HSE06 saddle search and single point, in our DFT code (181 atoms): 75 s on one H100."]}